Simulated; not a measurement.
{"formula": "Y4MnSe7", "space_group": "Cm", "property": "surface energy and band edges", "of": {"face": "(0 0 1)", "terminations": ["Se, with Y at 0.84 Å beneath it as cut", "Se, with Y at 0.26 Å beneath it as cut"]}, "method": {"name": "r²SCAN+rVV10 on a slab", "program": "dft"}, "notes": ["The cut breaks 11.7 Y–Se (2.83 to 3.02 Å) bonds per nm², for the two new faces together.", "The slab's two sides differ, so its energy and stress are their means, and any pair of numbers is in the order of the terminations.", "The slab is bare and stoichiometric. A learned potential (PET-OMat) chose its cut.", "The remaining notes are on the crystal's structure and ground state.", "Without a U, the gap in r²SCAN+rVV10 of a compound with moments on an open d shell can be several times too narrow.", "r²SCAN+rVV10 can choose the wrong magnetic order, or give one to a crystal that really has none."], "caution": "Some of these results are doubtful; see the notes after them.", "structure": {"cell": {"a": 13.043, "b": 3.947, "c": 11.974, "beta": 105.32}, "sites": [["Y", "2a", 0, 0, 0], ["Y", "2a", 0.121, 0, 0.4387], ["Y", "2a", 0.307, 0, 0.2], ["Y", "2a", 0.6928, 0, 0.794], ["Mn", "2a", 0.8901, 0, 0.5827], ["Se", "2a", 0.0354, 0, 0.7819], ["Se", "2a", 0.2757, 0, 0.6528], ["Se", "2a", 0.3383, 0, 0.9529], ["Se", "2a", 0.5096, 0, 0.5215], ["Se", "2a", 0.6612, 0, 0.0563], ["Se", "2a", 0.7516, 0, 0.3659], ["Se", "2a", 0.967, 0, 0.2224]], "relaxed_in": "r²SCAN+rVV10", "starting_structure": "a guess, made by putting other elements into another crystal's structure, and relaxing or resizing it with learned potentials", "slab": {"atoms": 48, "thickness_A": 23.1, "surface_cell": {"a": 6.81, "b": 7.89, "gamma": 106.8}}}, "values": {"mean_surface_energy_J_per_m2": null, "ionisation_energy_eV": null, "electron_affinity_eV": null}, "ground_state": {"method": "r²SCAN+rVV10", "program": "dft", "energy_above_hull_meV_per_atom": 22, "magnetic_order": "antiferromagnetic"}, "notes_on_the_results": {"notes": ["As cut, the slab has an electric field inside, from a polar cut or from charge that passes between its sides, and it wasn't relaxed. Another termination of this face needn't have one. Such a field tilts a slab's levels, and makes its energy depend on its thickness. So its figures are unreliable, and none is given as a value."], "on_the_method": {"known_error": "None applies, since it gives no value."}}, "run_times": {"this_property": ["The learned potential PET-OMat, first guess at the structure, which DFT may not use (24 atoms): 9 s on 4 vCPUs (AMD EPYC).", "The learned potential PET-OMat, screening and relaxations of candidate slabs, 4 runs (at most 96 atoms): from 92 s (1 face) to 7.1 min (13 faces) on 16 vCPUs, summing to 12 min.", "r²SCAN+rVV10 single point, 19 runs (spin-polarised): from 38 s (24 atoms, 56 k-points) to 47 min (48 atoms, 56 k-points, cell with vacuum) on 16 vCPUs, summing to 2.9 h.", "r²SCAN+rVV10 single point, 5 runs (spin-polarised, cell with vacuum): from 5.8 min (120 atoms, 21 k-points) to 25 min (120 atoms, 28 k-points) on 32 vCPUs, summing to 66 min.", "r²SCAN+rVV10 relaxation in a fixed cell, 3 runs (72 atoms, 6 k-points, spin-polarised, cell with vacuum): from 3.1 min (7 steps) to 7.9 min (11 steps) on 16 vCPUs (AMD EPYC), summing to 17 min.", "r²SCAN+rVV10 relaxation in a fixed cell, 3 runs (spin-polarised, cell with vacuum): from 3.8 min (72 atoms, 15 k-points, 5 steps) to 30 min (120 atoms, 15 k-points, 9 steps) on 32 vCPUs, summing to 40 min.", "r²SCAN+rVV10 single point with band energies, 3 runs (spin-polarised): from 16 s (24 atoms, 18 k-points, bands at 1 k-point) to 26 min (120 atoms, 8 k-points, bands at 11 k-points, cell with vacuum) on 16 vCPUs, summing to 27 min.", "HSE06 single point with band energies (24 atoms, 18 k-points, bands at 3 k-points, spin-polarised): 68 s on 32 vCPUs (AMD EPYC).", "PBEsol+U single point (24 atoms, 6 k-points, spin-polarised): 23 s on 4 vCPUs (AMD EPYC).", "HSE06 single point (24 atoms, 18 k-points, spin-polarised): 75 s on 32 vCPUs (AMD EPYC).", "HSE06 single point (72 atoms, 3 k-points, spin-polarised, cell with vacuum): 24 min on 16 vCPUs (Intel Xeon).", "Together these used 125 vCPU-hours.", "These runs were for 6 cuts of its faces together."]}}